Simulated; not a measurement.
{"material": "P6/mmm TaB₂(10-12) on P4₂/mnm MgF₂(110)", "family": "metals on semiconductors and insulators", "design": {"substrate": "MgF2", "film": "TaB2", "fit": 1}, "method": "One abrupt interface between two stoichiometric slabs in vacuum, at 0 K, with the film strained to the substrate. Indices are on the axes of each space group's standard setting. Each crystal was relaxed beforehand in r²SCAN+rVV10 in VASP. The learned potential PET-MAD ranked its faces and endings, and with D3 chose the arrangement, and but for magnetic metals and some other magnets set the film's thinning and inner displacements and each slab's far face, which DFT holds as they are. r²SCAN+rVV10 in our DFT code (PAW, 480 eV, dipole correction) relaxed up to 6 Å on each side of the interface, and the same atoms of each slab alone, for up to three pairs of endings. The values are those of the pair with the highest work of separation less the cost of its two cuts, which is the potential's less what the bare slabs gain in DFT. Band edges are those of the unstrained bulk crystals in HSE06, plus any spin–orbit shift from r²SCAN in VASP, lined up by the atoms' potentials in each slab's middle, and followed to the interface along any field there.", "check_against_measurements": {"summary": "The barriers were compared with published measurements on 249 pairs, whatever face was measured and with a pair's two barriers related by its measured gap, and were 0.45 eV off for electrons and 0.53 for holes (root mean square), with the largest misses on wide gaps. Their differences between two substrates under one metal beat predicting none, though for electrons only narrowly without the gaps of over 5 eV, but those between two metals on one substrate didn't: they were 0.44 eV off against 0.38, though 70% of those measured at 0.2 eV or more had the right sign. The works were compared with those of 62 pairs, mostly from liquid drops on ceramics or glass and then raised by 28% (the median by which the solid metals' calculated surface energies exceed their liquids' measured surface tensions), and were 0.76 J/m² too high on average, most of all on nitrides, SiC and diamond, and their differences were worse than predicting none (1.04 against 0.54 J/m²). The dipole is unchecked. Where two metals' barriers were calculated to differ by 0.65 eV or more, the measured difference was typically a third of that, so a ranking of metals is the calculation's, and may not hold in real contacts. The 25 electron barriers that were calculated at 0.6 eV or less, with 1.5 eV or more for holes, were 0.5 eV too low on average. About a fifth of the library was added after this comparison: most of its magnets, ordered alloys and semimetals, every crystal of over 24 atoms, and those with Pr, Nd or a noble gas. Eleven electron barriers with those metals, seven of them Cr's, were then 0.77 eV off, or 0.43 without Cr on BN, which was 2.2 eV too low. Three more were stopped unfinished.", "properties": {"electron barrier": {"bar": "missed, with an error in a change of substrate of 0.63 eV, against a bar of 0.40 and 1.31 for predicting no change", "least_change_taken_as_resolved": "0.65 eV"}, "hole barrier": {"bar": "missed, with an error in a change of substrate of 0.80 eV, against a bar of 0.40 and 1.71 for predicting no change", "least_change_taken_as_resolved": "0.8 eV"}}, "failed": {"a barrier's change between two metals on one substrate": "an error of 0.44 eV, against a bar of 0.40 and 0.38 for predicting no change", "work of separation": "an error in a change of 1.04 J/m², against a bar of 0.45 and 0.54 for predicting no change"}}, "known_limit": "Against measurements of liquid metals on crystals with a gap, this method's works of separation did worse than predicting no change. They are those of ideal, clean faces, and can be many times the measured ones, above all on diamond, SiC and nitrides.", "warnings": ["Nothing tests how far the two crystals would react in time, or whether this interface could be grown. Other faces, endings or oxygen contents can give very different values."], "substrate": {"formula": "MgF2", "space_group": "P4_2/mnm", "lattice_lengths_A": [4.586, 4.586, 3.027], "face": "(110)", "cells_in_the_ending": 1, "outer_planes_before_relaxing": "F, Mg₂F₂ at 1.3 Å, F at 2.6 Å", "on_the_relaxed_bare_face": "each element's outermost atom lies at a depth of 0.0 Å for F and 1.1 Å for Mg", "hse06_gap_eV": 9.63, "r2scan_rvv10_gap_without_spin_orbit_coupling_eV": 8.14, "spin_orbit_coupling_included": false, "bare_ionisation_energy_eV": 11.36, "bare_electron_affinity_eV": 1.72}, "film": {"formula": "TaB2", "space_group": "P6/mmm", "lattice_lengths_A": [3.082, 3.082, 3.31], "face": "(10-12)", "cells_in_the_ending": 1, "outer_planes_before_relaxing": "B, B at 0.5 Å, Ta at 0.9 Å, B at 1.4 Å", "on_the_relaxed_bare_face": "each element's outermost atom lies at a depth of 0.0 Å for B and 0.8 Å for Ta", "note": "The lattice lengths are the unstrained crystal's, and the bare levels the strained film's.", "bare_work_function_eV": 4.95}, "fit": "1 cell of TaB₂(10-12) on 1 of MgF₂(110), with [1-210] along [001], in 19.6 Å² and 60 atoms; the film is strained by +3.3% and −1.8% in the plane and +0.1% along its normal", "values": {"electron_barrier_eV": 3.11, "hole_barrier_eV": 6.52, "work_of_separation_J_per_m2": 1.26, "shortest_distance_across_A": 2.18, "interface_dipole_eV": 0.11}, "standard_errors": {}, "definitions": {"electron_barrier_eV": "The substrate's conduction edge less the Fermi level.", "hole_barrier_eV": "The Fermi level less the substrate's valence edge.", "work_of_separation_J_per_m2": "The energy to part the interface into two relaxed slabs, with the film still strained.", "shortest_distance_across_A": "The shortest distance between an atom of the substrate and one of the film.", "interface_dipole_eV": "How far joining raises the film's levels against the substrate's, from where a common vacuum level puts them."}, "search": ["the learned potential PET-MAD, with D3's dispersion, relaxed 32 placings of 2 pairs of endings, and has a work of separation of 1.37 J/m² for this one", "MgF₂ ends, before relaxing and in one cell of its face, in F, Mg₂F₂ at 1.3 Å, F at 2.6 Å", "TaB₂ ends, before relaxing and in one cell of its face, in B, B at 0.5 Å, Ta at 0.9 Å, B at 1.4 Å"], "other_endings": ["in the same DFT with TaB₂ ending in Ta, B at 0.5 Å, B at 0.9 Å, Ta at 1.4 Å, which ranks 0.06 J/m² behind: electron barrier 1.53 eV, hole barrier 8.10 eV, dipole +0.97 eV and work of separation 1.15 J/m², with a bare work function of 4.22 eV for TaB₂ and Ta–F nearest across (its joined cell's furthest atom, of B, moved 0.69 Å)"], "bonding": "shortest distance across 2.18 Å (Ta–F, the film's atom first); contacts within 1.17 times their covalent radii and 0.7 Å of both atoms' shortest: Ta–F 5.1 per nm² at 2.18 Å", "structure": {"cell_A": [[3.027, 0.0, 0.0], [0.0, 6.486, 0.0], [0.0, 0.0, 44.8]], "symbols": "F Mg Mg F F F F Mg Mg F F F F Mg Mg F F F F Mg Mg F F F F Mg Mg F F F F Mg Mg F F F Ta B B Ta B B Ta B B Ta B B Ta B B Ta B B Ta B B Ta B B", "substrate_atoms": 36, "positions_from_the_learned_potential_A": [[3.02, 0.01, 7.22], [0.0, 3.24, 8.63], [1.51, 0.0, 8.38], [1.52, 2.02, 8.42], [1.52, 4.47, 8.41], [3.02, 6.48, 9.78], [3.03, 3.25, 10.54], [0.0, 0.0, 11.75], [1.51, 3.24, 11.83], [1.51, 5.2, 11.79], [1.51, 1.29, 11.79], [0.0, 3.24, 13.08], [0.0, 0.0, 13.77], [0.0, 3.24, 15.05], [1.51, 0.0, 15.05], [1.51, 1.96, 15.05], [1.51, 4.52, 15.05], [0.0, 0.0, 16.33], [0.0, 3.24, 17.01], [0.0, 0.0, 18.29], [1.51, 3.24, 18.29], [1.51, 5.21, 18.29], [1.51, 1.28, 18.29], [0.0, 3.24, 19.57], [0.0, 0.0, 20.25], [3.03, 3.24, 21.51], [1.51, 0.01, 21.54], [1.51, 1.97, 21.53], [1.51, 4.53, 21.58], [0.0, 0.06, 22.85], [3.03, 3.16, 23.49], [3.03, 6.46, 24.84], [1.51, 3.21, 24.72], [1.51, 5.17, 24.64], [1.51, 1.26, 24.91], [3.03, 3.31, 26.03], [1.51, 1.19, 37.58], [1.51, 3.6, 37.28], [3.02, 2.93, 37.3], [3.02, 5.18, 36.36], [3.02, 1.15, 35.86], [1.51, 0.36, 35.44], [1.51, 2.82, 34.98], [1.51, 5.25, 34.51], [3.02, 4.46, 34.07], [3.02, 0.43, 33.6], [3.02, 2.9, 33.13], [1.51, 2.12, 32.66], [1.51, 4.59, 32.18], [1.51, 0.56, 31.74], [3.02, 6.26, 31.28], [3.02, 2.22, 30.77], [3.02, 4.67, 30.33], [1.51, 3.87, 29.86], [1.51, 6.35, 29.45], [1.51, 2.28, 28.78], [3.02, 1.5, 28.39], [3.02, 4.03, 28.03], [3.02, 6.4, 27.51], [1.51, 5.66, 27.29]], "relaxed_positions_A": [[3.02, 0.01, 7.22], [0.0, 3.24, 8.63], [1.51, 0.0, 8.38], [1.52, 2.02, 8.42], [1.52, 4.47, 8.41], [3.02, 6.48, 9.78], [3.03, 3.25, 10.54], [0.0, 0.0, 11.75], [1.51, 3.24, 11.83], [1.51, 5.2, 11.79], [1.51, 1.29, 11.79], [0.0, 3.24, 13.08], [0.0, 0.0, 13.77], [0.0, 3.24, 15.05], [1.51, 0.0, 15.05], [1.51, 1.96, 15.05], [1.51, 4.52, 15.05], [0.0, 0.0, 16.33], [0.0, 3.24, 17.01], [0.0, 0.0, 18.29], [1.51, 3.24, 18.29], [1.51, 5.21, 18.29], [1.51, 1.28, 18.29], [0.0, 3.24, 19.57], [0.0, 0.0, 20.25], [3.03, 3.24, 21.53], [1.51, 0.01, 21.55], [1.51, 1.97, 21.51], [1.51, 4.53, 21.57], [-0.0, 0.06, 22.84], [3.03, 3.17, 23.49], [3.03, 6.46, 24.84], [1.51, 3.22, 24.75], [1.51, 5.18, 24.64], [1.51, 1.26, 24.86], [3.03, 3.3, 26.04], [1.51, 1.2, 37.64], [1.51, 3.6, 37.34], [3.02, 2.94, 37.36], [3.02, 5.19, 36.42], [3.02, 1.16, 35.92], [1.51, 0.37, 35.51], [1.51, 2.82, 35.05], [1.51, 5.26, 34.58], [3.02, 4.47, 34.13], [3.02, 0.44, 33.66], [3.02, 2.9, 33.19], [1.51, 2.13, 32.73], [1.51, 4.59, 32.24], [1.51, 0.56, 31.8], [3.02, 6.25, 31.35], [3.02, 2.22, 30.86], [3.02, 4.66, 30.38], [1.51, 3.86, 29.89], [1.51, 6.34, 29.53], [1.51, 2.25, 28.84], [3.02, 1.47, 28.46], [3.02, 4.02, 28.1], [3.02, 6.38, 27.56], [1.51, 5.63, 27.32]], "largest_force_eV_per_A": 0.016}, "run_times": ["structure search with the learned potential PET-MAD and D3 (60 atoms): 139 s on 16 vCPUs (AMD EPYC).", "r²SCAN+rVV10 potentials and edges of a bulk crystal in our DFT code (6 atoms): 3 s on 16 vCPUs (AMD EPYC).", "HSE06 band edges of a bulk crystal in our DFT code (6 atoms): 5 s on 16 vCPUs (Intel Xeon).", "r²SCAN+rVV10 relaxation of a slab in our DFT code, 5 runs (24 to 60 atoms): 44 to 291 s each on 16 vCPUs (Intel Xeon).", "r²SCAN+rVV10 single point of a slab in our DFT code, 5 runs (24 to 60 atoms): 20 to 130 s each on 16 vCPUs (Intel Xeon)."]}